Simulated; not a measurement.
{"property": "energy of slip along a plane", "host": "GaN", "host_structure": "wurtzite", "slip": "slip by 1/3[-1 2 -1 0] on (1 0 -1 0)", "condition": "+2% of biaxial strain", "series": ["The slip by 1/3[-1 2 -1 0] on (1 0 -1 0) in wurtzite GaN, by biaxial strain"], "definition": "It's the generalised stacking-fault energy: the excess over the perfect crystal, for each unit of area, as the crystal above a plane slips on that below. Its highest value is the unstable fault energy, and isn't a dislocation's Peierls barrier. On the straight path the atoms and the cell relax only along the normal. Its second half mirrors its first. On the free path they also relax sideways, at right angles to the vector. No atom relaxes along the vector, and the plane keeps its smallest cell, so a lower route may exist. Where the plane has unlike gaps between its layers of atoms, the curve is for one of them, which the structure shows. The strain lies in the fault's plane, and the crystal is free along the normal.", "method": "r²SCAN, with plane waves and PAW, in a leaning periodic cell of 32 atoms with no vacuum, and one slip plane in its 22 Å. The learned potential PET-MAD mapped 121 shifts, up to 1.1 Å to either side of the straight path, in the unstrained neutral crystal. Its lowest route gave the free path's starts. The plane waves faded out smoothly about a cutoff of 510 eV, with Gaussian smearing of 0.05 eV, and energies are taken to zero width. It was relaxed on 8×5×1 k-points, and its energy is on 14×9×1. The DFT code's search for lower electronic states ran on each final structure, and included magnetic ones. HSE06, PBEsol and LDA repeated the highest points as single points on r²SCAN's structures, at 480, 480 and 480 eV. The structures were scaled by 1.000 for PBEsol and 0.991 for LDA, which brings the pure host to that functional's own volume. HSE06 took the coarser mesh, and its energies add r²SCAN's change from that to the finer one. There is no spin–orbit coupling, and no vibration or temperature. Neighbours are listed out to 2.37 Å, or to 1.22 times the nearest one's distance if that is more.", "known_errors": "The energy of slip hasn't been checked against measurements. Cells half as long again moved six curves' tops by 0.3% on average. A search on a wider grid, with about four times the points, found no lower unbroken path for any of 20 curves drawn at random. The effect of strain or of carriers hasn't been checked against measurements.", "geometry_r2SCAN": {"vector_in_the_printed_cells_ang": [-3.247, 0.0, 0.0], "its_length_ang": 3.247, "gap_between_the_atomic_planes_ang": 1.825}, "straight_path": {"highest_energy_mJ_per_m2": {"r2SCAN": 2660, "HSE06": 2724, "PBEsol": 2494, "LDA": 2636}, "agreement": "The methods agree on the sign. They span 230, or 9% of their mean size.", "its_share_of_the_vector": 0.5, "steepest_slope_r2SCAN_GPa": 27.17, "curve_r2SCAN": {"share_of_the_vector": [0.083, 0.167, 0.25, 0.333, 0.417, 0.5], "energy_mJ_per_m2": [141, 557, 1196, 1917, 2468, 2660], "restoring_stress_GPa": [10.4, 20.0, 26.45, 25.18, 14.21, 0.0], "expansion_along_the_normal_ang": [0.01, 0.03, 0.07, 0.13, 0.2, 0.24], "gap_on_the_mesh_eV": [2.45, 2.32, 2.14, 1.97, 1.84, 1.8], "shortest_distance_across_the_plane_ang": ["Ga–N 1.97", "N–Ga 2.01", "N–Ga 2.10", "N–Ga 2.25", "N–Ga 2.47", "Ga–N 2.67"]}, "at_the_highest_point_r2SCAN": {"on_the_coarser_mesh_mJ_per_m2": 2661, "nearest_inequivalent_atoms": [{"element": "Ga", "height_ang": -3.77, "neighbours_ang": "1 N at 1.954, 2 N at 1.961, 1 N at 1.981", "bader_charge_e": 1.65}, {"element": "N", "height_ang": -3.76, "neighbours_ang": "2 Ga at 1.965, 1 Ga at 1.972, 1 Ga at 1.981", "bader_charge_e": -1.65}, {"element": "N", "height_ang": -1.93, "neighbours_ang": "1 Ga at 1.954, 2 Ga at 1.966, 1 Ga at 1.981", "bader_charge_e": -1.61}, {"element": "Ga", "height_ang": -1.9, "neighbours_ang": "1 N at 1.972, 3 N at 1.984", "bader_charge_e": 1.62}, {"element": "Ga", "height_ang": -1.05, "neighbours_ang": "2 N at 1.966, 1 N at 1.983", "bader_charge_e": 1.6}, {"element": "N", "height_ang": -0.97, "neighbours_ang": "3 Ga at 1.984", "bader_charge_e": -1.62}], "cell_ang": [[3.247, 0.0, 0.0], [0.0, 5.288, 0.0], [-1.624, 0.0, 22.033]], "atoms_ang": ["Ga 0.000 5.282 0.795", "N 0.000 3.301 0.804", "N 1.624 0.657 1.682", "Ga 1.624 2.638 1.690", "Ga 1.624 5.282 3.521", "N 1.624 3.301 3.527", "N 0.000 0.657 4.408", "Ga 0.000 2.638 4.411", "Ga 0.000 5.282 6.251", "N 0.000 3.301 6.248", "N 1.624 0.657 7.137", "Ga 1.624 2.638 7.124", "Ga 1.624 5.282 8.994", "N 1.624 3.301 8.962", "N 0.000 0.657 9.924", "Ga 0.000 2.638 9.851", "Ga 1.624 5.282 11.943", "N 1.624 3.301 11.870", "N 0.000 0.657 12.832", "Ga 0.000 2.638 12.799", "Ga 0.000 5.282 14.670", "N 0.000 3.301 14.657", "N 1.624 0.657 15.546", "Ga 1.624 2.638 15.543", "Ga 1.624 5.282 17.383", "N 1.624 3.301 17.385", "N 0.000 0.657 18.267", "Ga 0.000 2.638 18.273", "Ga 0.000 5.282 20.104", "N 0.000 3.301 20.112", "N 1.624 0.657 20.990", "Ga 1.624 2.638 20.999"]}}, "free_path": {"highest_energy_mJ_per_m2": {"r2SCAN": 2606, "HSE06": 2660, "PBEsol": 2461, "LDA": 2611}, "agreement": "The methods agree on the sign. They span 199, or 8% of their mean size.", "its_share_of_the_vector": 0.5, "curve_r2SCAN": {"share_of_the_vector": [0.083, 0.167, 0.25, 0.333, 0.417, 0.5, 0.583, 0.667, 0.75, 0.833, 0.917], "energy_mJ_per_m2": [141, 556, 1195, 1916, 2445, 2606, 2445, 1916, 1195, 556, 141], "restoring_stress_GPa": [10.4, 19.97, 26.46, 25.03, 12.71, 0.0, -12.71, -25.03, -26.46, -19.97, -10.4], "expansion_along_the_normal_ang": [0.01, 0.03, 0.07, 0.13, 0.22, 0.28, 0.22, 0.13, 0.07, 0.03, 0.01], "move_to_the_side_ang": [0.0, 0.0, 0.0, 0.0, 0.0, 0.0, 0.0, 0.0, 0.0, 0.0, 0.0], "gap_on_the_mesh_eV": [2.45, 2.32, 2.14, 1.97, 1.86, 1.84, 1.86, 1.97, 2.14, 2.32, 2.45], "shortest_distance_across_the_plane_ang": ["Ga–N 1.97", "Ga–N 2.01", "Ga–N 2.09", "Ga–N 2.25", "N–Ga 2.53", "N–Ga 2.79", "N–Ga 2.53", "Ga–N 2.25", "Ga–N 2.09", "Ga–N 2.01", "Ga–N 1.97"]}, "at_the_highest_point_r2SCAN": {"on_the_coarser_mesh_mJ_per_m2": 2607, "nearest_inequivalent_atoms": [{"element": "Ga", "height_ang": -3.8, "neighbours_ang": "2 N at 1.960, 1 N at 1.967, 1 N at 1.978", "bader_charge_e": 1.65}, {"element": "N", "height_ang": -3.78, "neighbours_ang": "2 Ga at 1.963, 2 Ga at 1.978", "bader_charge_e": -1.65}, {"element": "N", "height_ang": -1.95, "neighbours_ang": "3 Ga at 1.966, 1 Ga at 1.987", "bader_charge_e": -1.61}, {"element": "Ga", "height_ang": -1.91, "neighbours_ang": "2 N at 1.967, 1 N at 1.978, 1 N at 1.987", "bader_charge_e": 1.64}, {"element": "Ga", "height_ang": -1.13, "neighbours_ang": "1 N at 1.912, 2 N at 1.965", "bader_charge_e": 1.6}, {"element": "N", "height_ang": -1.02, "neighbours_ang": "1 Ga at 1.912, 2 Ga at 1.967", "bader_charge_e": -1.62}], "cell_ang": [[3.247, 0.0, 0.0], [0.0, 5.288, 0.0], [-1.624, 0.001, 22.077]], "atoms_ang": ["Ga 0.000 5.284 0.778", "N 0.000 3.303 0.788", "N 1.624 0.659 1.665", "Ga 1.624 2.640 1.674", "Ga 1.624 5.285 3.504", "N 1.624 3.304 3.511", "N 0.000 0.659 4.391", "Ga 0.000 2.640 4.395", "Ga 0.000 5.290 6.236", "N 0.000 3.306 6.232", "N 1.624 0.660 7.120", "Ga 1.624 2.639 7.104", "Ga 1.624 5.302 8.990", "N 1.624 3.315 8.951", "N 0.000 0.669 9.886", "Ga 0.000 2.578 9.777", "Ga 1.624 5.223 12.029", "N 1.624 3.314 11.920", "N 0.000 0.672 12.855", "Ga 0.000 2.658 12.816", "Ga 0.000 5.283 14.701", "N 0.000 3.305 14.686", "N 1.624 0.663 15.574", "Ga 1.624 2.646 15.570", "Ga 1.624 5.284 17.411", "N 1.624 3.304 17.415", "N 0.000 0.660 18.295", "Ga 0.000 2.642 18.302", "Ga 0.000 5.285 20.132", "N 0.000 3.304 20.140", "N 1.624 0.660 21.018", "Ga 1.624 2.641 21.027"]}}, "perfect_crystal_r2SCAN": {"space_group": "P6_3mc (186)", "unstrained_cell_to_which_the_indices_refer": {"a_ang": 3.184, "b_ang": 3.184, "c_ang": 5.184, "alpha": 90.0, "beta": 90.0, "gamma": 120.0}, "bulk_modulus_at_fixed_shape_and_sites_GPa": 197, "unstrained_gap_eV": 2.37, "stress_xx_yy_zz_GPa_tension_positive": [7.0, 8.3, 0.0], "atoms": [{"element": "Ga", "neighbours_ang": "1 N at 1.953, 2 N at 1.965, 1 N at 1.981", "bader_charge_e": 1.66}, {"element": "N", "neighbours_ang": "1 Ga at 1.953, 2 Ga at 1.965, 1 Ga at 1.981", "bader_charge_e": -1.66}]}, "run_times": ["r²SCAN relaxation of the perfect crystal, in the DFT code (4 atoms): 12 s on 8 vCPUs (AMD EPYC).", "a search of paths of slip on the learned potential PET-MAD (20 atoms): 25 s on 16 vCPUs (AMD EPYC).", "r²SCAN single points of the perfect crystal, in the DFT code (32 atoms): 52 s on 8 vCPUs (AMD EPYC).", "r²SCAN relaxations and single points along a slip, in the DFT code, 17 runs (32 atoms): 41 to 130 s each on 16 vCPUs (AMD EPYC).", "HSE06 single points on r²SCAN's structures, in the DFT code (32 atoms): 29 s on one H200.", "PBEsol search for the perfect crystal's volume, in the DFT code (4 atoms): 4 s on 8 vCPUs (AMD EPYC).", "PBEsol single points on r²SCAN's structures, in the DFT code (32 atoms): 82 s on 16 vCPUs (AMD EPYC).", "LDA search for the perfect crystal's volume, in the DFT code (4 atoms): 4 s on 8 vCPUs (AMD EPYC).", "LDA single points on r²SCAN's structures, in the DFT code (32 atoms): 100 s on 16 vCPUs (AMD EPYC)."]}